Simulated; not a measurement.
{"property": "local vibrational modes of a defect", "host": "litharge-type SnO", "formula": "SnO", "defect": "Na on a site of Sn paired with an interstitial H", "symbol": "Na_Sn–H_i", "charge": "0", "space_group_of_the_host": "P4/nmm", "series": ["Local modes of an interstitial H paired with another defect, in litharge-type SnO", "Local modes of Na_Sn–H_i in litharge-type SnO, by charge", "Local modes of Na_Sn–H_i(0) across hosts"], "method": "Every value is calculated by DFT, and not measured, in the plane-wave PAW program VASP 6.6.1, and is in the meta-GGA r²SCAN unless it's under another method's name. The cell has 72 sites, on the lattice of r²SCAN in our DFT code, with one mean-value k-point, a cutoff of 500 eV and the PAW files H_GW, Na_pv, O_GW_new and Sn_d. Each run began with a rough one in PBEsol. The form and spin that it starts from were the lowest at this charge in HSE06, in a search of many sites, shapes and spins in our DFT code, on an earlier build, in which this charge is stable for some Fermi levels. That leaves out states whose carrier spreads into the host's bands. Such a search misses a lower form in about 4% of cases. r²SCAN relaxed that start, and moved each light atom (H#2 and Na#1) by ±0.02 Å along three axes. The other force constants began as the perfect supercell's in r²SCAN, with guessed springs for new bonds. Those that a local mode needs were then calculated, by further moves along it, until at least 95% of it lay along calculated moves. That analysis is by our own code. To compare methods, the screened hybrid HSE06 and the GGAs PBEsol and RPBE were each set to relax the defect in that cell, and to move it there along the highest of those modes, up to three (only the highest of a degenerate set), allowing for a small change in their shape. All keep that one lattice. Each method's own would change its values. A stretch's anharmonic levels solve Schrödinger's equation on r²SCAN's curve along that mode alone. That leaves out its coupling to bends, rotation and the neighbours' own motion, which matters most for H between two atoms or in a strong hydrogen bond. There is no dispersion term, spin–orbit coupling, temperature or zero-point expansion of the lattice.", "lab_check": "For modes of H, r²SCAN passed a check against 43 measured lines, mostly stretches, in Si, Ge, III–V and II–VI compounds and oxides. Taking the anharmonic fundamental where one is given, it was 3.3% off on average and 12% at worst, and its changes between defects in one host were 15% off, with the right sign in all 61 that were over 3%. Ten of those stretches have only a harmonic value, which was 5% too high on average. With the same anharmonic shifts, HSE06 was about 4% off (mostly too high), PBEsol 6% (mostly too low) and RPBE 3%. For modes of heavier atoms, r²SCAN passed a check against 45 measured lines in semiconductors, with none in an oxide. It found no mode for one. Its harmonic values of the rest were 2.0% off on average and 9% at worst, and its changes between defects in one host were 8% off, with the right sign in 269 of the 270 that were over 3%. HSE06 was about 2% off, and PBEsol and RPBE 3 to 4% too low. Over both H and heavier atoms, 45 isotope shifts were 4.6% off. Most of the measured lines were read in abstracts, reviews and tables, and no mode in a gap of the host's bands was among them.", "known_error": "In 95 defects in oxides, nitrides and other crystals with wide gaps, a cell of about twice this size changed local modes by 0.5% on average and 2.6% at most, but for one that relaxed otherwise. A 2×2×2 k-mesh changed those of about 120 defects by 0.2% on average and 3% at most. Harder PAW files at 950 eV changed 115 defects' modes by 0.5% on average and 7% at most. Moving every atom changed three defects' by at most 0.2%. A mode near a band's edge can count as local in one cell and not in another, and one can be missed if it's weakly localised, above all in a gap, or if it lies mostly on a displaced neighbour. Under 1,000 cm⁻¹ HSE06's values, which come from its forces, are now and then rough. ", "definitions": "A local mode here lies outside the perfect crystal's phonon bands (over 1% above their top, or in a gap and 2.5% clear of them), and has at least 30% of its kinetic energy on the light atoms and their neighbours. The defect's other atoms may have modes of their own, which are given apart, and only where they were calculated and lie over 2% above the bands. The point group is that of the atoms within about 3 Å of the defect, to 0.05 Å. Modes that it makes degenerate are given as one, at their mean, since the cell's shape and its k-points can split them, and can lower the point group too. Wavenumbers are harmonic unless they're called anharmonic, and are for each element's commonest isotope. Whether a mode shows in infrared absorption or Raman scattering isn't calculated. A light atom's force constants and own wavenumbers are with every other atom held, along its three principal axes, and aren't lines of a spectrum. Its quartiles are those of the wavenumbers among which its kinetic energy along that axis is shared once all atoms move. Inside the host's bands these are rough, since they rest mostly on the perfect crystal's force constants, and are no sharp lines. A small v is a vacancy.", "notes": ["The perfect host's force constants were calculated with the PAW file Sn_d_GW in place of Sn_d."], "structure_in_r²SCAN": {"shape": "One Na lies on a 4-fold site of Sn, with 4 O at 2.24 to 2.42 Å and 1 H at 2.32 Å. One H lies between the sites, with 1 O at 0.98 Å. Those two atoms are 2.32 Å apart. Of the host's other atoms, these have drawn apart: Sn–O from 2.22 to 3.10 Å.", "point_group": "C1", "atoms_Å": {"Na#1": "0.000 0.000 0.000", "H#2": "-2.016 1.087 -0.394", "O#3": "-2.176 0.505 0.380", "O#4": "1.859 0.055 1.242", "O#5": "-0.313 -1.950 1.156", "O#6": "-0.160 2.106 1.181"}, "largest_force_left_eV/Å": 0.009}, "electrons_in_r²SCAN": {"net_spin_μB": 0, "least_gap_within_one_spin_at_the_k_point_eV": 1.03, "energies_of_other_net_spins_above_it_unrelaxed_eV": {"2 μB": 0.99}}, "top_of_the_host's_phonon_bands_in_r²SCAN": "535 cm⁻¹, from the force constants of a perfect cell of 120 sites. Those lack the long-range field of the longest longitudinal optical waves, which may lie higher, or in a gap. Without that field a gap among the optical bands can also close, and a mode in it then isn't listed.", "local_modes": [{"r²SCAN_wavenumber_cm⁻¹": 3375, "degeneracy": 1, "lies": "531% above the host's phonon bands", "motion": "It mainly stretches O#3–H#2.", "shares_of_its_kinetic_energy": {"H#2": 0.94, "O#3": 0.06}, "moves_for_a_longest_of_1": {"H#2": "0.18 0.60 -0.78", "O#3": "-0.01 -0.04 0.05"}, "changes_of_bonds_with_those_moves": {"H#2–O#3": 1.06, "Na#1–H#2": 0.26}, "direction_of_H#2's_move": "39° from the c axis", "isotopes_in_r²SCAN": [{"change": "D in place of H at H#2", "wavenumber_cm⁻¹": 2457, "shift_cm⁻¹": -917.8, "ratio_of_H's_to_D's": 1.374}, {"change": "¹⁸O in place of ¹⁶O at O#3", "wavenumber_cm⁻¹": 3363, "shift_cm⁻¹": -11.1}], "anharmonic_in_r²SCAN": {"fundamental_cm⁻¹": 3116, "change_from_the_harmonic_%": -7.7, "first_overtone_cm⁻¹": 5944, "fundamental_with_D_cm⁻¹": 2322, "ratio_of_H's_to_D's": 1.342, "change_in_O#3–H#2_in_Å_and_energy_in_eV": ["-0.261 2.921", "-0.131 0.485", "0.000 0.000", "0.131 0.242", "0.261 0.696", "0.392 1.128", "0.523 1.455"], "notes": ["Of the terms that are left out, the neighbours' giving way to its mean pull would by itself lower it by roughly 1%."]}, "by_method_cm⁻¹": {"r²SCAN": 3375, "HSE06": 3492, "PBEsol": 3232, "RPBE": 3326}, "methods'_range_as_%_of_their_mean": 7.8}, {"r²SCAN_wavenumber_cm⁻¹": 922, "degeneracy": 1, "lies": "72% above the host's phonon bands", "motion": "H#2 moves across its bond to O#3: a bend, or wag.", "shares_of_its_kinetic_energy": {"H#2": 0.96, "O#3": 0.03}, "moves_for_a_longest_of_1": {"H#2": "-0.95 -0.11 -0.29"}, "changes_of_bonds_with_those_moves": {"Na#1–H#2": 0.83}, "direction_of_H#2's_move": "73° from the c axis", "isotopes_in_r²SCAN": [{"change": "D in place of H at H#2", "wavenumber_cm⁻¹": 668, "shift_cm⁻¹": -253.8, "ratio_of_H's_to_D's": 1.38}, {"change": "¹⁸O in place of ¹⁶O at O#3", "wavenumber_cm⁻¹": 920, "shift_cm⁻¹": -1.4}], "by_method_cm⁻¹": {"r²SCAN": 922, "HSE06": 928, "PBEsol": 886, "RPBE": 885}, "methods'_range_as_%_of_their_mean": 4.7}, {"r²SCAN_wavenumber_cm⁻¹": 773, "degeneracy": 1, "lies": "45% above the host's phonon bands", "motion": "H#2 moves across its bond to O#3: a bend, or wag.", "shares_of_its_kinetic_energy": {"H#2": 0.94, "O#3": 0.04}, "moves_for_a_longest_of_1": {"H#2": "-0.27 0.78 0.56", "O#3": "0.00 -0.05 -0.01"}, "changes_of_bonds_with_those_moves": {"Na#1–H#2": 0.51}, "direction_of_H#2's_move": "56° from the c axis", "isotopes_in_r²SCAN": [{"change": "D in place of H at H#2", "wavenumber_cm⁻¹": 572, "shift_cm⁻¹": -201.3, "ratio_of_H's_to_D's": 1.352}, {"change": "¹⁸O in place of ¹⁶O at O#3", "wavenumber_cm⁻¹": 771, "shift_cm⁻¹": -1.9}], "by_method_cm⁻¹": {"r²SCAN": 773, "HSE06": 800, "PBEsol": 761, "RPBE": 744}, "methods'_range_as_%_of_their_mean": 7.3}], "light_atoms_in_r²SCAN": [{"atom": "H#2", "neighbours_Å": {"O#3": 0.982, "Na#1": 2.324}, "angle_between_them_°": 74, "principal_axes": [{"axis": "-0.18 -0.60 0.78", "force_constant_eV/Å²": 39.7, "own_wavenumber_cm⁻¹": 3274, "quartiles_cm⁻¹": [3370, 3370, 3370]}, {"axis": "-0.95 -0.09 -0.29", "force_constant_eV/Å²": 3.05, "own_wavenumber_cm⁻¹": 906, "quartiles_cm⁻¹": [920, 920, 920]}, {"axis": "-0.25 0.80 0.55", "force_constant_eV/Å²": 2.1, "own_wavenumber_cm⁻¹": 753, "quartiles_cm⁻¹": [770, 770, 770]}], "harmonic_zero_point_energy_saved_by_D_meV": 87}, {"atom": "Na#1", "neighbours_Å": {"O#4": 2.236, "O#3": 2.266, "O#5": 2.288, "H#2": 2.324, "O#6": 2.42}, "principal_axes": [{"axis": "-0.91 0.26 -0.31", "force_constant_eV/Å²": 6.41, "own_wavenumber_cm⁻¹": 275, "quartiles_cm⁻¹": [210, 260, 290]}, {"axis": "0.37 0.87 -0.33", "force_constant_eV/Å²": 3.25, "own_wavenumber_cm⁻¹": 196, "quartiles_cm⁻¹": [170, 190, 210]}, {"axis": "-0.18 0.42 0.89", "force_constant_eV/Å²": 2.27, "own_wavenumber_cm⁻¹": 164, "quartiles_cm⁻¹": [140, 160, 180]}]}], "bonds_by_method_Å": {"H#2–O#3": {"r²SCAN": 0.982, "HSE06": 0.977, "PBEsol": 0.997, "RPBE": 0.988}, "mean from Na#1 to O#4, O#3 and O#5": {"r²SCAN": 2.264, "HSE06": 2.271, "PBEsol": 2.269, "RPBE": 2.283}}, "host_crystal": {"primitive_cell_Å": ["3.8079 0.0000 0.0000", "0.0000 3.8079 0.0000", "0.0000 0.0000 4.9387"], "supercell_matrices": {"72 sites": [[-1, 1, -2], [3, 0, 0], [-1, -3, 0]]}}, "run_times": ["r²SCAN relaxation, force constants and local modes, in VASP, in the small cell (73 atoms): 4,971 s on 16 vCPUs (Intel Xeon).", "HSE06 relaxation and displacements, in VASP, in the small cell (73 atoms): 5,934 s on 32 vCPUs (Intel Xeon).", "PBEsol relaxation and displacements, in VASP, in the small cell (73 atoms): 924 s on 16 vCPUs (AMD EPYC).", "RPBE relaxation and displacements, in VASP, in the small cell (73 atoms): 1,527 s on 16 vCPUs (Intel Xeon).", "r²SCAN single point at another spin, in VASP, in the small cell (73 atoms): 269 s on 16 vCPUs (Intel Xeon)."]}